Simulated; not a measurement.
{"material": "P-3m1 La₂O₃(0001) on I-42d MgSiAs₂(110)", "family": "junctions of semiconductors and insulators", "design": {"substrate": "MgSiAs2", "film": "La2O3", "fit": 1}, "method": "One abrupt interface between two stoichiometric slabs in vacuum, at 0 K, with the film strained to the substrate. Indices are on the axes of each space group's standard setting. Each crystal was relaxed beforehand in r²SCAN+rVV10 in VASP. The learned potential PET-MAD ranked its faces and endings, and with D3 chose the arrangement, and but for magnetic metals and some other magnets set the film's thinning and inner displacements and each slab's far face, which DFT holds as they are. r²SCAN+rVV10 in our DFT code (PAW, 480 eV, dipole correction) relaxed up to 6 Å on each side of the interface, and the same atoms of each slab alone, for up to three pairs of endings. The values are those of the pair with the highest work of separation less the cost of its two cuts, which is the potential's less what the bare slabs gain in DFT. Band edges are those of the unstrained bulk crystals in HSE06, plus any spin–orbit shift from r²SCAN in VASP, lined up by the atoms' potentials in each slab's middle, and followed to the interface along any field there.", "check_against_measurements": {"summary": "The valence offsets were compared with published measurements on 103 pairs, whatever face was measured, and the conduction offsets on 40, many of them derived from measured gaps. They were 0.91 and 0.93 eV off (root mean square). Half of the valence offsets were within 0.38 eV, but 19 missed by over 1 eV, and the worst by 3.9 eV. Sorted afterwards, those with a face that is said to be made neutral by a partly filled plane, or with a warning of a field, did no better than predicting no change, and those with a gap of over 6 eV were about 1.2 eV off. The work and the dipole are unchecked. About a fifth of the library was added after this comparison: most of its magnets, ordered alloys and semimetals, every crystal of over 24 atoms, and those with Pr, Nd or a noble gas.", "properties": {"valence offset": {"bar": "missed, with a mean error in a change of 0.92 eV, against a bar of 0.35 and 1.76 for predicting no change", "least_change_taken_as_resolved": "0.95 eV"}, "conduction offset": {"bar": "missed, with a mean error in a change of 0.70 eV, against a bar of 0.35 and 1.42 for predicting no change", "least_change_taken_as_resolved": "0.95 eV"}}}, "known_limit": "Our DFT code often warns that a k-mesh, which is shifted off Γ, lacks the crystal's symmetry. For 107 bulk crystals with that warning, the HSE06 gaps were within 0.1 eV of VASP's. Its effect on the slabs is untested.", "warnings": ["Nothing tests how far the two crystals would react in time, or whether this interface could be grown. Other faces, endings or oxygen contents can give very different values."], "caution": "Some of these results are doubtful; see the notes after them.", "substrate": {"formula": "MgSiAs2", "space_group": "I-42d", "lattice_lengths_A": [5.901, 5.901, 10.67], "face": "(110)", "cells_in_the_ending": 1, "outer_planes_before_relaxing": "MgSiAs, As at 0.3 Å, MgSiAs at 2.2 Å, As at 2.4 Å", "on_the_relaxed_bare_face": "each element's outermost atom lies at a depth of 0.0 Å for As, 0.8 Å for Mg and 0.9 Å for Si", "hse06_gap_eV": 1.76, "r2scan_rvv10_gap_without_spin_orbit_coupling_eV": 1.47, "spin_orbit_coupling_included": true, "bare_ionisation_energy_eV": 5.51, "bare_electron_affinity_eV": 3.75}, "film": {"formula": "La2O3", "space_group": "P-3m1", "lattice_lengths_A": [3.924, 3.924, 6.077], "face": "(0001)", "cells_in_the_ending": 1, "outer_planes_before_relaxing": "O, La at 0.7 Å, O at 2.1 Å", "on_the_relaxed_bare_face": "each element's outermost atom lies at a depth of 0.0 Å for O and 0.7 Å for La", "note": "The lattice lengths are the unstrained crystal's, and the bare levels the strained film's.", "hse06_gap_eV": 5.27, "r2scan_rvv10_gap_without_spin_orbit_coupling_eV": 4.18, "spin_orbit_coupling_included": true, "bare_ionisation_energy_eV": 6.61, "bare_electron_affinity_eV": 1.33}, "fit": "7 cells of La₂O₃(0001) on 2 of MgSiAs₂(110), with [1-100] along [1-11], in 89.0 Å² and 193 atoms; the film is strained by −0.3% and −4.3% in the plane and +3.1% along its normal", "values": {"valence_offset_eV": -1.88, "conduction_offset_eV": 1.64, "work_of_separation_J_per_m2": 0.9, "shortest_distance_across_A": 1.65, "interface_dipole_eV": -0.78, "alignment": "straddling (type I), with the lower conduction edge in MgSiAs₂ and the higher valence edge in MgSiAs₂"}, "standard_errors": {}, "definitions": {"valence_offset_eV": "The film's valence edge less the substrate's.", "conduction_offset_eV": "The film's conduction edge less the substrate's.", "work_of_separation_J_per_m2": "The energy to part the interface into two relaxed slabs, with the film still strained.", "shortest_distance_across_A": "The shortest distance between an atom of the substrate and one of the film.", "interface_dipole_eV": "How far joining raises the film's levels against the substrate's, from where a common vacuum level puts them."}, "search": ["the learned potential PET-MAD, with D3's dispersion, relaxed 32 placings, and has a work of separation of 1.02 J/m² for this one", "MgSiAs₂ ends, before relaxing and in one cell of its face, in MgSiAs, As at 0.3 Å, MgSiAs at 2.2 Å, As at 2.4 Å", "La₂O₃ ends, before relaxing and in one cell of its face, in O, La at 0.7 Å, O at 2.1 Å"], "other_endings": [], "bonding": "shortest distance across 1.65 Å (O–Si, the film's atom first); contacts within 1.17 times their covalent radii and 0.7 Å of both atoms' shortest: O–Si 1.1 per nm² at 1.65 Å, O–Mg 2.2 per nm² at 1.96–1.97 Å, La–As 7.9 per nm² at 3.13–3.72 Å, La–Si 1.1 per nm² at 3.59 Å", "structure": {"cell_A": [[6.773, 0.0, 0.0], [-3.263, 13.147, 0.0], [0.0, 0.0, 53.76]], "symbols": "As Mg Si As As Mg Si As As Mg Si As As Mg Si As As Mg Si As As Mg Si As As Mg Si As As Mg Si As As Mg Si As As Mg Si As As Mg Si As As Mg Si As As Mg Si As As Mg Si As As Mg Si As As Mg Si As As Mg Si As As Mg Si As As Mg Si As As Mg Si As As Mg Si As As Mg Si As O La O La O O La O La O O La O La O O La O La O O La O La O O La O La O O La O La O O La O La O O La O La O O La O La O O La O La O O La O La O O La O La O O La O La O O La O La O O La O La O O La O La O O La O La O O La O La O O La O La O O La O La O", "substrate_atoms": 88, "positions_from_the_learned_potential_A": [[2.39, 0.63, 6.63], [2.84, 3.06, 7.42], [-2.77, 13.02, 7.51], [5.25, 4.17, 7.06], [5.78, 0.91, 8.96], [3.32, 0.01, 9.05], [-0.79, 3.27, 9.12], [1.44, 4.01, 9.36], [4.84, 3.98, 11.08], [3.49, 13.14, 11.24], [2.59, 3.29, 11.26], [2.43, 0.93, 11.37], [1.61, 4.23, 13.17], [-0.82, 3.29, 13.32], [3.39, -0.0, 13.32], [5.63, 0.7, 13.48], [2.24, 0.7, 15.26], [2.57, 3.29, 15.41], [0.0, 0.0, 15.41], [5.0, 4.23, 15.56], [5.81, 0.94, 17.35], [1.75, 6.57, 17.5], [-0.82, 3.29, 17.5], [1.43, 3.99, 17.65], [4.81, 3.99, 19.43], [0.0, 0.0, 19.58], [2.57, 3.29, 19.58], [2.43, 0.94, 19.73], [1.61, 4.23, 21.52], [-0.82, 3.29, 21.67], [3.39, -0.0, 21.67], [5.63, 0.7, 21.82], [2.21, 0.71, 23.61], [2.58, 3.28, 23.7], [3.48, 13.12, 23.76], [5.0, 4.2, 23.91], [5.72, 0.9, 25.68], [1.74, 6.74, 25.85], [5.96, 3.24, 25.83], [1.39, 4.13, 25.88], [4.89, 3.82, 27.86], [3.18, 12.9, 27.93], [2.73, 3.01, 27.34], [2.11, 1.06, 28.21], [0.76, 7.2, 6.63], [1.21, 9.64, 7.42], [-1.13, 6.44, 7.51], [3.62, 10.74, 7.06], [4.15, 7.48, 8.96], [1.69, 6.58, 9.05], [-2.43, 9.84, 9.12], [-0.2, 10.58, 9.36], [3.21, 10.55, 11.08], [5.12, 6.57, 11.24], [0.96, 9.86, 11.26], [0.8, 7.51, 11.37], [-0.02, 10.8, 13.17], [-2.45, 9.86, 13.32], [1.75, 6.57, 13.32], [4.0, 7.28, 13.48], [0.61, 7.28, 15.26], [0.94, 9.86, 15.41], [-1.63, 6.57, 15.41], [3.37, 10.8, 15.56], [4.18, 7.51, 17.35], [0.12, 13.15, 17.5], [-2.45, 9.86, 17.5], [-0.2, 10.56, 17.65], [3.18, 10.56, 19.43], [-1.63, 6.57, 19.58], [0.94, 9.86, 19.58], [0.8, 7.51, 19.73], [-0.02, 10.8, 21.52], [-2.45, 9.86, 21.67], [1.75, 6.57, 21.67], [4.0, 7.28, 21.82], [0.6, 7.31, 23.58], [0.98, 9.91, 23.77], [-1.62, 6.55, 23.73], [3.44, 10.77, 23.94], [4.22, 7.51, 25.64], [3.21, 0.1, 25.93], [-2.26, 9.84, 25.84], [-0.04, 10.64, 26.05], [3.48, 10.26, 27.86], [-1.59, 6.61, 27.86], [1.14, 9.7, 27.9], [0.92, 7.42, 28.16], [2.62, 10.77, 47.13], [1.47, 12.66, 46.44], [0.41, 10.77, 44.87], [2.72, 10.75, 43.33], [1.57, 12.64, 42.62], [2.73, 10.75, 40.85], [1.58, 12.64, 40.16], [0.46, 10.75, 38.61], [2.75, 10.75, 37.06], [1.59, 12.64, 36.36], [2.81, 10.64, 34.64], [1.63, 12.6, 33.94], [0.96, 10.74, 32.26], [2.88, 10.85, 30.88], [2.23, 12.86, 29.64], [5.91, 1.38, 47.13], [4.76, 3.27, 46.44], [3.71, 1.38, 44.87], [6.02, 1.36, 43.33], [4.87, 3.25, 42.62], [6.03, 1.36, 40.85], [4.88, 3.25, 40.16], [3.76, 1.36, 38.61], [6.05, 1.36, 37.06], [4.89, 3.25, 36.36], [6.11, 1.43, 34.57], [4.95, 3.25, 33.81], [4.2, 1.02, 32.26], [6.24, 1.37, 31.02], [5.03, 3.39, 31.19], [-0.75, 12.65, 47.13], [1.36, 1.39, 46.44], [-2.96, 12.65, 44.87], [-0.65, 12.63, 43.33], [1.46, 1.38, 42.62], [-0.64, 12.63, 40.85], [1.47, 1.37, 40.16], [-2.91, 12.63, 38.61], [-0.62, 12.63, 37.06], [1.48, 1.37, 36.36], [-0.68, 12.58, 34.53], [1.52, 1.35, 33.83], [3.47, 12.53, 32.47], [-0.11, 12.54, 30.67], [1.73, 1.08, 31.24], [-0.82, 5.14, 47.13], [4.8, 7.03, 46.44], [3.74, 5.14, 44.87], [-0.72, 5.12, 43.33], [4.9, 7.01, 42.62], [-0.71, 5.12, 40.85], [4.91, 7.0, 40.16], [3.79, 5.12, 38.61], [-0.69, 5.11, 37.06], [4.92, 7.0, 36.36], [-0.72, 5.16, 34.51], [4.83, 7.01, 33.86], [3.51, 5.36, 32.38], [-0.43, 5.12, 30.69], [4.85, 6.86, 29.77], [2.55, 3.26, 47.13], [1.39, 5.15, 46.44], [0.34, 3.26, 44.87], [2.65, 3.24, 43.33], [1.5, 5.13, 42.62], [2.66, 3.24, 40.85], [1.51, 5.13, 40.16], [0.39, 3.24, 38.61], [2.68, 3.23, 37.06], [1.52, 5.12, 36.36], [2.76, 3.18, 34.54], [1.56, 5.1, 33.92], [0.75, 3.43, 32.37], [2.78, 3.14, 30.92], [1.7, 4.86, 29.95], [-0.79, 8.9, 47.13], [-1.94, 10.78, 46.44], [3.78, 8.89, 44.87], [-0.69, 8.88, 43.33], [-1.84, 10.77, 42.62], [-0.67, 8.87, 40.85], [-1.83, 10.76, 40.16], [3.83, 8.88, 38.61], [-0.66, 8.87, 37.06], [-1.81, 10.76, 36.36], [-0.69, 8.88, 34.47], [-1.85, 10.79, 33.79], [3.65, 8.64, 32.1], [-0.73, 8.81, 30.6], [-1.59, 10.82, 31.12], [2.58, 7.02, 47.13], [1.43, 8.91, 46.44], [0.37, 7.02, 44.87], [2.68, 7.0, 43.33], [1.53, 8.89, 42.62], [2.7, 6.99, 40.85], [1.54, 8.88, 40.16], [0.42, 7.0, 38.61], [2.71, 6.99, 37.06], [1.55, 8.88, 36.36], [2.69, 7.03, 34.64], [1.54, 8.89, 33.85], [0.42, 7.11, 31.97], [2.75, 6.84, 30.73], [0.71, 10.35, 29.35]], "relaxed_positions_A": [[2.39, 0.63, 6.63], [2.84, 3.06, 7.42], [-2.77, 13.02, 7.51], [5.25, 4.17, 7.06], [5.78, 0.91, 8.96], [3.32, 0.01, 9.05], [-0.79, 3.27, 9.12], [1.44, 4.01, 9.36], [4.84, 3.98, 11.08], [3.49, 13.14, 11.24], [2.59, 3.29, 11.26], [2.43, 0.93, 11.37], [1.61, 4.23, 13.17], [-0.82, 3.29, 13.32], [3.39, 0.0, 13.32], [5.63, 0.7, 13.48], [2.24, 0.7, 15.26], [2.57, 3.29, 15.41], [0.0, 0.0, 15.41], [5.0, 4.23, 15.56], [5.81, 0.94, 17.35], [1.75, 6.57, 17.5], [-0.82, 3.29, 17.5], [1.43, 3.99, 17.65], [4.81, 3.99, 19.43], [0.0, 0.0, 19.58], [2.57, 3.29, 19.58], [2.43, 0.94, 19.73], [1.61, 4.23, 21.52], [-0.82, 3.29, 21.67], [3.39, 0.0, 21.67], [5.63, 0.7, 21.82], [2.21, 0.72, 23.6], [2.58, 3.3, 23.72], [3.49, 13.12, 23.75], [5.0, 4.22, 23.89], [5.74, 0.92, 25.67], [1.75, 6.74, 25.87], [5.95, 3.26, 25.81], [1.38, 4.13, 25.92], [4.88, 3.85, 27.83], [3.15, 12.93, 27.95], [2.73, 3.01, 27.37], [2.14, 1.04, 28.21], [0.76, 7.2, 6.63], [1.21, 9.64, 7.42], [-1.13, 6.44, 7.51], [3.62, 10.74, 7.06], [4.15, 7.48, 8.96], [1.69, 6.58, 9.05], [-2.43, 9.84, 9.12], [-0.2, 10.58, 9.36], [3.21, 10.55, 11.08], [5.12, 6.57, 11.24], [0.96, 9.86, 11.26], [0.8, 7.51, 11.37], [-0.02, 10.8, 13.17], [-2.45, 9.86, 13.32], [1.75, 6.57, 13.32], [4.0, 7.28, 13.48], [0.61, 7.28, 15.26], [0.94, 9.86, 15.41], [-1.63, 6.57, 15.41], [3.37, 10.8, 15.56], [4.18, 7.51, 17.35], [0.12, 13.15, 17.5], [-2.45, 9.86, 17.5], [-0.2, 10.56, 17.65], [3.18, 10.56, 19.43], [-1.63, 6.57, 19.58], [0.94, 9.86, 19.58], [0.8, 7.51, 19.73], [-0.02, 10.8, 21.52], [-2.45, 9.86, 21.67], [1.75, 6.57, 21.67], [4.0, 7.28, 21.82], [0.61, 7.31, 23.59], [0.97, 9.91, 23.78], [-1.61, 6.56, 23.73], [3.43, 10.78, 23.93], [4.23, 7.53, 25.65], [3.23, 0.1, 25.91], [-2.28, 9.86, 25.83], [-0.06, 10.64, 26.06], [3.45, 10.3, 27.85], [-1.57, 6.64, 27.87], [1.13, 9.72, 27.91], [0.94, 7.44, 28.19], [2.63, 10.76, 47.18], [1.48, 12.65, 46.5], [0.43, 10.75, 44.92], [2.73, 10.74, 43.38], [1.58, 12.63, 42.67], [2.75, 10.73, 40.9], [1.59, 12.62, 40.21], [0.48, 10.74, 38.66], [2.76, 10.73, 37.11], [1.61, 12.62, 36.41], [2.83, 10.62, 34.67], [1.64, 12.58, 33.98], [0.94, 10.69, 32.29], [2.88, 10.82, 30.91], [2.23, 12.86, 29.68], [5.93, 1.37, 47.18], [4.78, 3.26, 46.5], [3.72, 1.36, 44.92], [6.03, 1.35, 43.38], [4.88, 3.24, 42.67], [6.05, 1.34, 40.9], [4.89, 3.23, 40.21], [3.77, 1.35, 38.66], [6.06, 1.34, 37.11], [4.9, 3.23, 36.41], [6.13, 1.41, 34.6], [4.99, 3.24, 33.85], [4.16, 1.0, 32.31], [6.23, 1.35, 31.08], [5.04, 3.35, 31.18], [-0.74, 12.64, 47.18], [1.38, 1.38, 46.5], [-2.94, 12.63, 44.92], [-0.63, 12.62, 43.38], [1.48, 1.36, 42.67], [-0.62, 12.61, 40.9], [1.49, 1.35, 40.21], [-2.89, 12.62, 38.66], [-0.6, 12.61, 37.11], [1.5, 1.35, 36.41], [-0.67, 12.56, 34.57], [1.54, 1.33, 33.86], [3.47, 12.5, 32.5], [-0.13, 12.52, 30.66], [1.72, 1.07, 31.25], [-0.81, 5.12, 47.18], [4.81, 7.01, 46.5], [3.76, 5.12, 44.92], [-0.71, 5.1, 43.38], [4.92, 6.99, 42.67], [-0.69, 5.1, 40.9], [4.93, 6.99, 40.21], [3.81, 5.1, 38.66], [-0.68, 5.1, 37.11], [4.94, 6.99, 36.41], [-0.7, 5.14, 34.56], [4.85, 6.99, 33.91], [3.59, 5.35, 32.42], [-0.44, 5.11, 30.73], [4.87, 6.88, 29.8], [2.56, 3.25, 47.18], [1.41, 5.13, 46.5], [0.35, 3.24, 44.92], [2.66, 3.22, 43.38], [1.51, 5.12, 42.67], [2.68, 3.22, 40.9], [1.52, 5.11, 40.21], [0.4, 3.23, 38.66], [2.69, 3.22, 37.11], [1.54, 5.11, 36.41], [2.78, 3.17, 34.55], [1.58, 5.09, 33.95], [0.7, 3.42, 32.43], [2.78, 3.11, 30.97], [1.7, 4.84, 30.02], [-0.77, 8.88, 47.18], [-1.92, 10.77, 46.5], [3.79, 8.88, 44.92], [-0.67, 8.86, 43.38], [-1.82, 10.75, 42.67], [-0.65, 8.86, 40.9], [-1.81, 10.74, 40.21], [3.84, 8.86, 38.66], [-0.64, 8.85, 37.11], [-1.8, 10.74, 36.41], [-0.68, 8.87, 34.5], [-1.83, 10.77, 33.82], [3.64, 8.64, 32.15], [-0.69, 8.81, 30.66], [-1.61, 10.8, 31.11], [2.6, 7.0, 47.18], [1.45, 8.89, 46.5], [0.39, 7.0, 44.92], [2.7, 6.98, 43.38], [1.55, 8.87, 42.67], [2.71, 6.98, 40.9], [1.56, 8.87, 40.21], [0.44, 6.98, 38.66], [2.73, 6.97, 37.11], [1.57, 8.86, 36.41], [2.71, 7.01, 34.68], [1.57, 8.87, 33.89], [0.44, 7.08, 32.04], [2.77, 6.81, 30.76], [0.69, 10.36, 29.36]], "largest_force_eV_per_A": 0.06}, "notes_on_the_results": {"warnings": ["The joined cell has rearranged, moving an atom of O in La₂O₃ by 1.9 Å, and another search could end elsewhere."]}, "run_times": ["structure search with the learned potential PET-MAD and D3 (193 atoms): 354 s on 16 vCPUs (Intel Xeon).", "r²SCAN+rVV10 potentials and edges of a bulk crystal in our DFT code, 2 runs (5 to 8 atoms): 6 to 14 s each on 16 vCPUs (AMD EPYC, Intel Xeon).", "HSE06 band edges of a bulk crystal in our DFT code, 2 runs (5 to 8 atoms): 7 to 16 s each on 16 vCPUs (AMD EPYC).", "r²SCAN+rVV10 relaxation of a slab in our DFT code, 3 runs (88 to 193 atoms): 183 to 1,246 s each on 16 vCPUs (Intel Xeon).", "r²SCAN+rVV10 single point of a slab in our DFT code, 3 runs (88 to 193 atoms): 83 to 330 s each on 16 vCPUs (Intel Xeon)."]}